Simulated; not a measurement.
{"formula": "Ni6GaGe", "space_group": "Fm-3m", "property": "orbital make-up of the electronic states", "method": {"name": "r²SCAN, with Löwdin's projections of the states", "program": "our DFT code", "known_error": "In our tests on 61 crystals, our DFT code and VASP agreed within 0.05 eV on a centre and 1 point on a share nine times in ten, but another choice of orbitals often changes a share by 10 to 60% of itself, and typically moves a centre by 0.1 eV, or by 0.3 for an early metal's d and 0.7 for a metal's p."}, "notes": ["Our DFT code projects the states on free atoms' orbitals, made orthogonal by Löwdin's method, and our own script averages over energy, so counts and shares are approximate.", "A shell's centre is the mean energy of the middle 80% of its filled states, over all its element's atoms, and its marks are the means around their 10% and 90% points. Its count includes its share of the bonds, so a formally empty shell has one too.", "Energies are from the Fermi level, and states are counted down to −12 eV, or −17 for Ga 4s, Ga 4p, Ge 4s and Ge 4p. A shell may have gaps between its marks, so its centre is a mean and needn't be a level. Weight in a distant band can pull a mark far out, and the centre too.", "Densities of states are of both spins, and are converged to about 5%, except beside narrow peaks and in dips. Those at the Fermi level are averaged over about 0.1 eV, so beside a steep edge they take in its tail.", "The rest of the states lies in shells that aren't named, such as most elements' outer s, or in no orbital, as between the atoms. Most metals' empty p shells aren't projected on, so their neighbours' counts and shares take in part of that weight."], "caution": "The crystal's structure or ground state is in some doubt; see the notes after the results.", "values": {"filled_shells": {"Ni 3d": {"electrons_per_atom": 8.8, "centre_eV": -2.03, "lower_mark_eV": -3.9, "upper_mark_eV": -0.7}, "Ga 4s": {"electrons_per_atom": 1.3, "centre_eV": -7.53, "lower_mark_eV": -9.4, "upper_mark_eV": -2.2}, "Ga 4p": {"electrons_per_atom": 2.5, "centre_eV": -4.37, "lower_mark_eV": -7.7, "upper_mark_eV": -1.6}, "Ge 4s": {"electrons_per_atom": 1.5, "centre_eV": -9.73, "lower_mark_eV": -11.5, "upper_mark_eV": -3.0}, "Ge 4p": {"electrons_per_atom": 3.0, "centre_eV": -4.97, "lower_mark_eV": -7.5, "upper_mark_eV": -2.6}}, "states_at_the_fermi_level_per_eV_per_atom": 0.63, "mean_states_per_eV_per_atom_in_ranges_from_the_fermi_level": {"−1.5 to 0 eV": 1.95, "−0.3 to 0 eV": 0.52, "0 to 0.3 eV": 0.58, "0 to 1.5 eV": 0.44}, "shares_at_the_fermi_level_percent": {"Ni 3d": 91, "Ga 4p": 2, "Ge 4p": 2, "Ga 4s": 2, "the rest": 3}, "states_at_the_fermi_level_per_eV_per_atom_of_its_element": {"Ni 3d": 0.76, "Ga 4s": 0.091, "Ga 4p": 0.1, "Ge 4s": 0.01, "Ge 4p": 0.095}}, "structure": {"cell": {"a": 7.07}, "sites": [["Ni", "24d", 0, 0.25, 0.25], ["Ga", "4a", 0, 0, 0], ["Ge", "4b", 0.5, 0.5, 0.5]], "relaxed_in": "r²SCAN", "starting_structure": "a guess, made by putting other elements into another crystal's structure, and relaxing or resizing it with learned potentials"}, "ground_state": {"method": "r²SCAN", "program": "our DFT code", "energy_above_hull_meV_per_atom": 1, "magnetic_order": "ferromagnetic"}, "notes_on_the_results": {"notes": ["Within 1.5 eV of the Fermi level the density of states, per eV and atom and averaged over about 0.1 eV, is highest (3.22) at −1.35 eV. It stays above half of that from −1.63 to −0.58 eV, which reaches beyond those 1.5 eV. Within 1.5 eV of the Fermi level it is lowest (0.34) at the upper end of that range.", "The remaining notes are on the crystal's structure and ground state.", "DFT often gives a metal weak moments that the real one lacks, so this one's may not be real."]}, "run_times": {"this_property": ["Our DFT code, r²SCAN single point with density of states (8 atoms, 9×9×9 k-mesh, 16×16×16 k-mesh for the density of states, spin-polarised): 30 s on 16 vCPUs (Intel Xeon)."]}}